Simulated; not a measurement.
{"formula": "K3TcO5", "space_group": "P3_121", "property": "band gap", "method": {"name": "HSE06, without phonons or spin–orbit coupling, but for the values that name the coupling", "program": "dft", "known_error": "In our tests on 25 oxides of early transition metals to which it gave 2 to 4 eV, HSE06 missed the measured gap, mostly an edge of absorption, by 0.4 eV on average, and was usually too wide."}, "structure": {"cell": {"a": 6.067, "c": 14.487}, "sites": [["K", "3a", 0.2798, 0, "1/3"], ["K", "6c", 0.0779, 0.3707, 0.917], ["Tc", "3b", 0.3827, 0, "5/6"], ["O", "3b", 0.6768, 0, "5/6"], ["O", "6c", 0.1591, 0.8466, 0.9243], ["O", "6c", 0.2281, 0.7012, 0.767]], "relaxed_in": "r²SCAN", "starting_structure": "a guess, made by putting other elements into another crystal's structure, and relaxing or resizing it with learned potentials"}, "values": {"band_gap_eV": 3.38, "gap_type": "indirect", "valence_top_at": "A", "conduction_bottom_at": "M", "least_direct_gap_eV": 3.42, "least_direct_gap_at": "L", "band_gap_with_spin_orbit_eV": 3.38}, "ground_state": {"method": "r²SCAN", "program": "dft", "energy_above_hull_meV_per_atom": 0, "band_gap_eV": 2.35, "magnetic_order": "none"}, "notes_on_the_results": {"notes": ["Spin–orbit coupling doesn't change the gap in r²SCAN on this structure, and so is taken not to change HSE06's."]}, "run_times": {"this_property": ["HSE06 single point with band energies (27 atoms, 36 k-points, bands at 3 k-points): 2.5 min on 16 vCPUs (Intel Xeon).", "r²SCAN+SOC single point with band energies (27 atoms, 36 k-points, with a search for the band edges over many further k-points): 2.1 min on 16 vCPUs (Intel Xeon).", "Together these used 74 vCPU-minutes.", "Of these, the runs added for a study of the band edges with spin–orbit coupling (methods run: r²SCAN+SOC) used 34 vCPU-minutes.", "A calculation may also rest on runs that weren't added for it."]}}